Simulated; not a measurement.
{"material": "Fm-3m NdTe(100) on Cmc2₁ Si₂N₂O(110)", "family": "metals on semiconductors and insulators", "design": {"substrate": "Si2N2O", "film": "NdTe", "fit": 1}, "method": "One abrupt interface between two stoichiometric slabs in vacuum, at 0 K, with the film strained to the substrate. Indices are on the axes of each space group's standard setting. Each crystal was relaxed beforehand in r²SCAN+rVV10 in VASP. The learned potential PET-MAD ranked its faces and endings, and with D3 chose the arrangement, and but for magnetic metals and some other magnets set the film's thinning and inner displacements and each slab's far face, which DFT holds as they are. r²SCAN+rVV10 in our DFT code (PAW, 480 eV, dipole correction) relaxed up to 6 Å on each side of the interface, and the same atoms of each slab alone, for up to three pairs of endings. The values are those of the pair with the highest work of separation less the cost of its two cuts, which is the potential's less what the bare slabs gain in DFT. Band edges are those of the unstrained bulk crystals in HSE06, plus any spin–orbit shift from r²SCAN in VASP, lined up by the atoms' potentials in each slab's middle, and followed to the interface along any field there.", "check_against_measurements": {"summary": "The barriers were compared with published measurements on 249 pairs, whatever face was measured and with a pair's two barriers related by its measured gap, and were 0.45 eV off for electrons and 0.53 for holes (root mean square), with the largest misses on wide gaps. Their differences between two substrates under one metal beat predicting none, though for electrons only narrowly without the gaps of over 5 eV, but those between two metals on one substrate didn't: they were 0.44 eV off against 0.38, though 70% of those measured at 0.2 eV or more had the right sign. The works were compared with those of 62 pairs, mostly from liquid drops on ceramics or glass and then raised by 28% (the median by which the solid metals' calculated surface energies exceed their liquids' measured surface tensions), and were 0.76 J/m² too high on average, most of all on nitrides, SiC and diamond, and their differences were worse than predicting none (1.04 against 0.54 J/m²). The dipole is unchecked. Where two metals' barriers were calculated to differ by 0.65 eV or more, the measured difference was typically a third of that, so a ranking of metals is the calculation's, and may not hold in real contacts. The 25 electron barriers that were calculated at 0.6 eV or less, with 1.5 eV or more for holes, were 0.5 eV too low on average. About a fifth of the library was added after this comparison: most of its magnets, ordered alloys and semimetals, every crystal of over 24 atoms, and those with Pr, Nd or a noble gas. Eleven electron barriers with those metals, seven of them Cr's, were then 0.77 eV off, or 0.43 without Cr on BN, which was 2.2 eV too low. Three more were stopped unfinished.", "properties": {"electron barrier": {"bar": "missed, with an error in a change of substrate of 0.63 eV, against a bar of 0.40 and 1.31 for predicting no change", "least_change_taken_as_resolved": "0.65 eV"}, "hole barrier": {"bar": "missed, with an error in a change of substrate of 0.80 eV, against a bar of 0.40 and 1.71 for predicting no change", "least_change_taken_as_resolved": "0.8 eV"}}, "failed": {"a barrier's change between two metals on one substrate": "an error of 0.44 eV, against a bar of 0.40 and 0.38 for predicting no change", "work of separation": "an error in a change of 1.04 J/m², against a bar of 0.45 and 0.54 for predicting no change"}}, "known_limit": "Against measurements of liquid metals on crystals with a gap, this method's works of separation did worse than predicting no change. They are those of ideal, clean faces, and can be many times the measured ones, above all on diamond, SiC and nitrides.", "warnings": ["The 4f electrons of Nd are held in the core, as for a trivalent atom, by pslibrary's PAW files with an added f projector that was set by agreement with VASP.", "Nothing tests how far the two crystals would react in time, or whether this interface could be grown. Other faces, endings or oxygen contents can give very different values."], "caution": "Some of these results are doubtful; see the notes after them.", "substrate": {"formula": "Si2N2O", "space_group": "Cmc2_1", "lattice_lengths_A": [8.874, 5.489, 4.849], "face": "(110)", "cells_in_the_ending": 1, "outer_planes_before_relaxing": "SiN, O at 0.6 Å, N at 1.2 Å, Si₂ at 1.6 Å", "on_the_relaxed_bare_face": "each element's outermost atom lies at a depth of 0.0 Å for N, 0.4 Å for Si and 0.5 Å for O", "hse06_gap_eV": 6.65, "r2scan_rvv10_gap_without_spin_orbit_coupling_eV": 5.54, "spin_orbit_coupling_included": false, "bare_ionisation_energy_eV": 7.83, "bare_electron_affinity_eV": 1.18}, "film": {"formula": "NdTe", "space_group": "Fm-3m", "lattice_lengths_A": [6.339, 6.339, 6.339], "face": "(100)", "cells_in_the_ending": 1, "outer_planes_before_relaxing": "NdTe, NdTe at 3.2 Å", "on_the_relaxed_bare_face": "each element's outermost atom lies at a depth of 0.0 Å for Te and 0.5 Å for Nd", "note": "The lattice lengths are the unstrained crystal's, and the bare levels the strained film's.", "bare_work_function_eV": 3.1}, "fit": "5 cells of NdTe(100) on 4 of Si₂N₂O(110), with [031] along [001], in 101.2 Å² and 200 atoms; the film is strained by +4.1% and −3.2% in the plane and +0.1% along its normal", "values": {"electron_barrier_eV": 3.44, "hole_barrier_eV": 3.21, "work_of_separation_J_per_m2": 1.7, "shortest_distance_across_A": 2.27, "interface_dipole_eV": -1.52}, "standard_errors": {}, "definitions": {"electron_barrier_eV": "The substrate's conduction edge less the Fermi level.", "hole_barrier_eV": "The Fermi level less the substrate's valence edge.", "work_of_separation_J_per_m2": "The energy to part the interface into two relaxed slabs, with the film still strained.", "shortest_distance_across_A": "The shortest distance between an atom of the substrate and one of the film.", "interface_dipole_eV": "How far joining raises the film's levels against the substrate's, from where a common vacuum level puts them."}, "search": ["the learned potential PET-MAD, with D3's dispersion, relaxed 32 placings, and has a work of separation of 1.73 J/m² for this one", "Si₂N₂O ends, before relaxing and in one cell of its face, in SiN, O at 0.6 Å, N at 1.2 Å, Si₂ at 1.6 Å", "NdTe ends, before relaxing and in one cell of its face, in NdTe, NdTe at 3.2 Å", "the potential has no spin, and was given La in place of Nd"], "other_endings": [], "bonding": "shortest distance across 2.27 Å (Nd–N, the film's atom first); contacts within 1.17 times their covalent radii and 0.7 Å of both atoms' shortest: Nd–N 4.9 per nm² at 2.27–2.94 Å, Nd–O 1.0 per nm² at 2.50 Å, Te–Si 1.0 per nm² at 2.61 Å, Nd–Si 4.0 per nm² at 2.76–2.92 Å", "structure": {"cell_A": [[9.698, 0.0, 0.0], [0.0, 10.435, 0.0], [0.0, 0.0, 43.2]], "symbols": "N Si O N Si Si N O Si N N Si O N Si Si N O Si N N Si O N Si Si N O Si N N Si O N Si Si N O Si N N Si O N Si Si N O Si N N Si O N Si Si N O Si N N Si O N Si Si N O Si N N Si O N Si Si N O Si N N Si O N Si Si N O Si N N Si O N Si Si N O Si N N Si O N Si Si N O Si N N Si O N Si Si N O Si N N Si O N Si Si N O Si N N Si O N Si Si N O Si N N Si O N Si Si N O Si N N Si O N Si Si N O Si N Nd Te Nd Te Nd Te Nd Te Nd Te Nd Te Nd Te Nd Te Nd Te Nd Te Nd Te Nd Te Nd Te Nd Te Nd Te Nd Te Nd Te Nd Te Nd Te Nd Te", "substrate_atoms": 160, "positions_from_the_learned_potential_A": [[0.73, 2.26, 6.7], [2.23, 2.62, 7.12], [2.81, 4.1, 7.23], [3.18, 1.46, 7.86], [4.88, 1.68, 8.1], [2.43, 5.22, 8.38], [0.75, 0.19, 8.67], [0.22, 2.77, 9.33], [4.85, 4.31, 9.78], [3.17, 4.71, 9.84], [0.75, 4.51, 11.32], [2.42, 4.88, 11.39], [2.68, 1.17, 11.92], [3.17, 3.77, 12.48], [4.85, 4.01, 12.79], [2.42, 2.33, 13.03], [0.75, 2.56, 13.35], [0.25, 5.16, 13.91], [4.85, 1.45, 14.44], [3.17, 1.84, 14.51], [0.75, 1.61, 15.99], [2.42, 1.99, 16.05], [2.68, 3.5, 16.59], [3.17, 0.89, 17.15], [4.85, 1.12, 17.46], [2.42, 4.66, 17.7], [0.75, 4.89, 18.02], [0.25, 2.27, 18.58], [4.84, 3.78, 19.1], [3.18, 4.21, 19.19], [0.76, 3.99, 20.63], [2.44, 4.38, 20.74], [2.7, 0.62, 21.17], [3.2, 3.22, 21.79], [4.86, 3.42, 22.11], [2.46, 1.76, 22.3], [0.79, 2.0, 22.57], [0.43, 4.53, 23.26], [4.81, 0.88, 23.75], [3.21, 1.32, 23.78], [0.73, 7.48, 6.7], [2.23, 7.84, 7.12], [2.81, 9.32, 7.23], [3.18, 6.68, 7.86], [4.88, 6.9, 8.1], [2.43, 0.01, 8.38], [0.75, 5.41, 8.67], [0.22, 7.99, 9.33], [4.85, 9.53, 9.78], [3.17, 9.93, 9.84], [0.75, 9.72, 11.32], [2.42, 10.1, 11.39], [2.68, 6.39, 11.92], [3.17, 8.99, 12.48], [4.85, 9.22, 12.79], [2.42, 7.55, 13.03], [0.75, 7.78, 13.35], [0.25, 10.38, 13.91], [4.85, 6.67, 14.44], [3.17, 7.06, 14.51], [0.75, 6.82, 15.99], [2.42, 7.21, 16.05], [2.68, 8.72, 16.59], [3.17, 6.1, 17.15], [4.85, 6.34, 17.46], [2.42, 9.88, 17.7], [0.75, 10.11, 18.02], [0.25, 7.49, 18.58], [4.84, 9.0, 19.1], [3.16, 9.36, 19.17], [0.73, 9.17, 20.65], [2.4, 9.53, 20.7], [2.69, 5.84, 21.4], [3.14, 8.47, 21.85], [4.82, 8.67, 22.09], [2.43, 7.03, 22.52], [0.71, 7.22, 22.68], [0.24, 9.82, 23.23], [4.82, 6.19, 23.81], [3.17, 6.68, 24.03], [5.58, 2.26, 6.7], [7.08, 2.62, 7.12], [7.66, 4.1, 7.23], [8.03, 1.46, 7.86], [0.03, 1.68, 8.1], [7.28, 5.22, 8.38], [5.59, 0.19, 8.67], [5.07, 2.77, 9.33], [9.69, 4.31, 9.78], [8.02, 4.71, 9.84], [5.6, 4.51, 11.32], [7.27, 4.88, 11.39], [7.53, 1.17, 11.92], [8.02, 3.77, 12.48], [9.7, 4.01, 12.79], [7.27, 2.33, 13.03], [5.6, 2.56, 13.35], [5.1, 5.16, 13.91], [9.7, 1.45, 14.44], [8.02, 1.84, 14.51], [5.6, 1.61, 15.99], [7.27, 1.99, 16.05], [7.53, 3.5, 16.59], [8.02, 0.89, 17.15], [9.7, 1.12, 17.46], [7.27, 4.66, 17.7], [5.6, 4.89, 18.02], [5.1, 2.27, 18.58], [0.01, 3.78, 19.1], [8.03, 4.1, 19.16], [5.61, 3.86, 20.65], [7.27, 4.32, 20.68], [7.5, 0.66, 21.27], [8.02, 3.31, 21.92], [0.05, 3.46, 22.1], [7.37, 1.75, 22.47], [5.68, 2.05, 22.83], [5.11, 4.61, 23.23], [0.13, 0.96, 23.78], [8.13, 1.3, 23.91], [5.58, 7.48, 6.7], [7.08, 7.84, 7.12], [7.66, 9.32, 7.23], [8.03, 6.68, 7.86], [0.03, 6.9, 8.1], [7.28, 0.01, 8.38], [5.59, 5.41, 8.67], [5.07, 7.99, 9.33], [9.69, 9.53, 9.78], [8.02, 9.93, 9.84], [5.6, 9.72, 11.32], [7.27, 10.1, 11.39], [7.53, 6.39, 11.92], [8.02, 8.99, 12.48], [9.7, 9.22, 12.79], [7.27, 7.55, 13.03], [5.6, 7.78, 13.35], [5.1, 10.38, 13.91], [9.7, 6.67, 14.44], [8.02, 7.06, 14.51], [5.6, 6.82, 15.99], [7.27, 7.21, 16.05], [7.53, 8.72, 16.59], [8.02, 6.1, 17.15], [9.7, 6.34, 17.46], [7.27, 9.88, 17.7], [5.6, 10.11, 18.02], [5.1, 7.49, 18.58], [9.69, 9.0, 19.1], [8.01, 9.4, 19.19], [5.57, 9.23, 20.65], [7.26, 9.57, 20.73], [7.35, 5.92, 20.91], [7.99, 8.44, 21.82], [9.67, 8.66, 22.12], [7.21, 6.93, 22.2], [5.54, 7.21, 22.57], [5.12, 9.76, 23.35], [9.6, 6.06, 23.7], [7.92, 6.09, 23.47], [3.77, 5.11, 36.04], [4.74, 8.24, 36.5], [4.74, 8.23, 33.13], [3.77, 5.1, 32.96], [3.8, 5.08, 29.83], [4.74, 8.24, 29.63], [4.72, 7.94, 25.97], [4.11, 4.67, 26.71], [5.71, 0.93, 36.04], [6.68, 4.06, 36.5], [6.68, 4.06, 33.13], [5.71, 0.93, 32.96], [5.69, 0.95, 29.86], [6.69, 4.05, 29.85], [7.07, 4.41, 24.78], [5.45, 0.85, 26.26], [9.59, 3.02, 36.04], [0.86, 6.15, 36.5], [0.86, 6.15, 33.13], [9.59, 3.02, 32.96], [9.59, 3.04, 29.87], [0.9, 6.17, 29.72], [1.32, 6.18, 26.19], [9.38, 3.28, 26.76], [1.83, 9.28, 36.04], [2.8, 1.98, 36.5], [2.8, 1.97, 33.13], [1.83, 9.28, 32.96], [1.83, 9.3, 29.86], [2.79, 1.96, 29.69], [2.38, 1.85, 25.89], [1.81, 9.27, 26.67], [7.65, 7.2, 36.04], [8.62, 10.33, 36.5], [8.62, 10.32, 33.13], [7.65, 7.19, 32.96], [7.66, 7.2, 29.8], [8.6, 10.36, 29.66], [8.52, 0.09, 26.04], [7.77, 7.3, 26.63]], "relaxed_positions_A": [[0.73, 2.26, 6.7], [2.23, 2.62, 7.12], [2.81, 4.1, 7.23], [3.18, 1.46, 7.86], [4.88, 1.68, 8.1], [2.43, 5.22, 8.38], [0.75, 0.19, 8.67], [0.22, 2.77, 9.33], [4.85, 4.31, 9.78], [3.17, 4.71, 9.84], [0.75, 4.51, 11.32], [2.42, 4.88, 11.39], [2.68, 1.17, 11.92], [3.17, 3.77, 12.48], [4.85, 4.01, 12.79], [2.42, 2.33, 13.03], [0.75, 2.56, 13.35], [0.25, 5.16, 13.91], [4.85, 1.45, 14.44], [3.17, 1.84, 14.51], [0.75, 1.61, 15.99], [2.42, 1.99, 16.05], [2.68, 3.5, 16.59], [3.17, 0.89, 17.15], [4.85, 1.12, 17.46], [2.42, 4.66, 17.7], [0.75, 4.89, 18.02], [0.25, 2.27, 18.58], [4.85, 3.78, 19.11], [3.18, 4.21, 19.2], [0.76, 3.97, 20.64], [2.44, 4.38, 20.75], [2.7, 0.64, 21.18], [3.21, 3.22, 21.81], [4.87, 3.4, 22.13], [2.46, 1.76, 22.32], [0.79, 2.0, 22.6], [0.43, 4.55, 23.25], [4.79, 0.86, 23.75], [3.18, 1.3, 23.8], [0.73, 7.48, 6.7], [2.23, 7.84, 7.12], [2.81, 9.32, 7.23], [3.18, 6.68, 7.86], [4.88, 6.9, 8.1], [2.43, 0.01, 8.38], [0.75, 5.41, 8.67], [0.22, 7.99, 9.33], [4.85, 9.53, 9.78], [3.17, 9.93, 9.84], [0.75, 9.72, 11.32], [2.42, 10.1, 11.39], [2.68, 6.39, 11.92], [3.17, 8.99, 12.48], [4.85, 9.22, 12.79], [2.42, 7.55, 13.03], [0.75, 7.78, 13.35], [0.25, 10.38, 13.91], [4.85, 6.67, 14.44], [3.17, 7.06, 14.51], [0.75, 6.82, 15.99], [2.42, 7.21, 16.05], [2.68, 8.72, 16.59], [3.17, 6.1, 17.15], [4.85, 6.34, 17.46], [2.42, 9.88, 17.7], [0.75, 10.11, 18.02], [0.25, 7.49, 18.58], [4.84, 9.01, 19.11], [3.16, 9.37, 19.17], [0.73, 9.17, 20.65], [2.4, 9.54, 20.71], [2.71, 5.84, 21.41], [3.14, 8.47, 21.84], [4.82, 8.66, 22.09], [2.41, 7.03, 22.51], [0.7, 7.21, 22.66], [0.3, 9.8, 23.24], [4.79, 6.17, 23.74], [3.18, 6.69, 24.02], [5.58, 2.26, 6.7], [7.08, 2.62, 7.12], [7.66, 4.1, 7.23], [8.03, 1.46, 7.86], [0.03, 1.68, 8.1], [7.28, 5.22, 8.38], [5.59, 0.19, 8.67], [5.07, 2.77, 9.33], [9.69, 4.31, 9.78], [8.02, 4.71, 9.84], [5.6, 4.51, 11.32], [7.27, 4.88, 11.39], [7.53, 1.17, 11.92], [8.02, 3.77, 12.48], [9.7, 4.01, 12.79], [7.27, 2.33, 13.03], [5.6, 2.56, 13.35], [5.1, 5.16, 13.91], [9.7, 1.45, 14.44], [8.02, 1.84, 14.51], [5.6, 1.61, 15.99], [7.27, 1.99, 16.05], [7.53, 3.5, 16.59], [8.02, 0.89, 17.15], [9.7, 1.12, 17.46], [7.27, 4.66, 17.7], [5.6, 4.89, 18.02], [5.1, 2.27, 18.58], [0.01, 3.78, 19.1], [8.02, 4.1, 19.16], [5.61, 3.87, 20.66], [7.28, 4.31, 20.69], [7.51, 0.66, 21.27], [8.02, 3.28, 21.91], [0.04, 3.46, 22.11], [7.36, 1.74, 22.49], [5.66, 2.0, 22.81], [5.16, 4.58, 23.28], [0.1, 0.92, 23.76], [8.11, 1.21, 23.91], [5.58, 7.48, 6.7], [7.08, 7.84, 7.12], [7.66, 9.32, 7.23], [8.03, 6.68, 7.86], [0.03, 6.9, 8.1], [7.28, 0.01, 8.38], [5.59, 5.41, 8.67], [5.07, 7.99, 9.33], [9.69, 9.53, 9.78], [8.02, 9.93, 9.84], [5.6, 9.72, 11.32], [7.27, 10.1, 11.39], [7.53, 6.39, 11.92], [8.02, 8.99, 12.48], [9.7, 9.22, 12.79], [7.27, 7.55, 13.03], [5.6, 7.78, 13.35], [5.1, 10.38, 13.91], [9.7, 6.67, 14.44], [8.02, 7.06, 14.51], [5.6, 6.82, 15.99], [7.27, 7.21, 16.05], [7.53, 8.72, 16.59], [8.02, 6.1, 17.15], [9.7, 6.34, 17.46], [7.27, 9.88, 17.7], [5.6, 10.11, 18.02], [5.1, 7.49, 18.58], [9.69, 9.0, 19.11], [8.01, 9.4, 19.19], [5.57, 9.23, 20.66], [7.27, 9.58, 20.73], [7.4, 5.91, 20.95], [7.99, 8.45, 21.83], [9.68, 8.66, 22.12], [7.23, 6.93, 22.22], [5.54, 7.19, 22.54], [5.1, 9.73, 23.36], [9.62, 6.06, 23.74], [7.93, 6.14, 23.52], [3.7, 5.13, 35.83], [4.67, 8.26, 36.28], [4.67, 8.25, 32.92], [3.7, 5.12, 32.74], [3.74, 5.11, 29.67], [4.67, 8.27, 29.5], [4.65, 7.92, 25.93], [4.04, 4.64, 26.63], [5.64, 0.95, 35.83], [6.61, 4.08, 36.28], [6.61, 4.08, 32.92], [5.64, 0.95, 32.74], [5.62, 1.01, 29.7], [6.63, 4.08, 29.67], [6.98, 4.69, 24.99], [5.41, 0.75, 26.29], [9.52, 3.04, 35.83], [0.79, 6.17, 36.28], [0.79, 6.16, 32.92], [9.52, 3.03, 32.74], [9.53, 3.07, 29.71], [0.82, 6.19, 29.6], [1.32, 6.14, 26.22], [9.4, 3.31, 26.62], [1.76, 9.3, 35.83], [2.73, 1.99, 36.28], [2.73, 1.99, 32.92], [1.76, 9.3, 32.74], [1.75, 9.32, 29.68], [2.72, 1.99, 29.55], [2.34, 1.79, 25.88], [1.74, 9.22, 26.53], [7.58, 7.21, 35.83], [8.55, 10.34, 36.28], [8.55, 10.34, 32.92], [7.58, 7.21, 32.74], [7.57, 7.19, 29.66], [8.52, 10.37, 29.54], [8.49, 0.18, 26.07], [7.71, 7.43, 26.57]], "largest_force_eV_per_A": 0.069}, "notes_on_the_results": {"warnings": ["The joined cell has rearranged, moving an atom of Nd in NdTe by 1.6 Å, and another search could end elsewhere."]}, "run_times": ["structure search with the learned potential PET-MAD and D3 (200 atoms): 455 s on 16 vCPUs (Intel Xeon).", "r²SCAN+rVV10 potentials and edges of a bulk crystal in our DFT code (10 atoms): 12 s on 16 vCPUs (AMD EPYC).", "HSE06 band edges of a bulk crystal in our DFT code (10 atoms): 7 s on 16 vCPUs (AMD EPYC).", "r²SCAN+rVV10 relaxation of a slab in our DFT code, 3 runs (40 to 200 atoms): 51 to 511 s each on 16 vCPUs (AMD EPYC, Intel Xeon).", "r²SCAN+rVV10 single point of a slab in our DFT code, 3 runs (40 to 200 atoms): 84 to 344 s each on 16 vCPUs (AMD EPYC, Intel Xeon)."]}